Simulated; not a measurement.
{"formula": "Sc2PtAl", "space_group": "P4/mmm", "property": "orbital make-up of the electronic states", "method": {"name": "r²SCAN, with Löwdin's projections of the states", "program": "our DFT code", "known_error": "In our tests on 61 crystals, our DFT code and VASP agreed within 0.05 eV on a centre and 1 point on a share nine times in ten, but another choice of orbitals often changes a share by 10 to 60% of itself, and typically moves a centre by 0.1 eV, or by 0.3 for an early metal's d and 0.7 for a metal's p."}, "notes": ["Our DFT code projects the states on free atoms' orbitals, made orthogonal by Löwdin's method, and our own script averages over energy, so counts and shares are approximate.", "A shell's centre is the mean energy of the middle 80% of its filled states, over all its element's atoms, and its marks are the means around their 10% and 90% points. Its count includes its share of the bonds, so a formally empty shell has one too.", "Energies are from the Fermi level, and states are counted down to −12 eV, or −17 for Sc 3d and Al 3p. A shell may have gaps between its marks, so its centre is a mean and needn't be a level. Weight in a distant band can pull a mark far out, and the centre too.", "Densities of states are of both spins, and are converged to about 5%, except beside narrow peaks and in dips. Those at the Fermi level are averaged over about 0.1 eV, so beside a steep edge they take in its tail.", "The rest of the states lies in shells that aren't named, such as most elements' outer s, or in no orbital, as between the atoms. Most metals' empty p shells aren't projected on, so their neighbours' counts and shares take in part of that weight.", "The d shell of Sc is wide enough to take in part of the neighbours' states, so its weight in the filled states and at the Fermi level can be too high.", "These states are calculated without spin–orbit coupling, which would split Pt 5d."], "values": {"filled_shells": {"Sc 3d": {"electrons_per_atom": 1.9, "centre_eV": -2.5, "lower_mark_eV": -5.1, "upper_mark_eV": -0.4}, "Pt 5d": {"electrons_per_atom": 9.0, "centre_eV": -3.91, "lower_mark_eV": -4.9, "upper_mark_eV": -2.5}, "Al 3p": {"electrons_per_atom": 2.5, "centre_eV": -2.75, "lower_mark_eV": -5.8, "upper_mark_eV": -0.9}}, "states_at_the_fermi_level_per_eV_per_atom": 0.34, "mean_states_per_eV_per_atom_in_ranges_from_the_fermi_level": {"−1.5 to 0 eV": 0.46, "−0.3 to 0 eV": 0.37, "0 to 0.3 eV": 0.42, "0 to 1.5 eV": 1.06}, "shares_at_the_fermi_level_percent": {"Sc 3d": 54, "Pt 5d": 15, "Al 3p": 13, "the rest": 19}, "states_at_the_fermi_level_per_eV_per_atom_of_its_element": {"Sc 3d": 0.37, "Pt 5d": 0.2, "Al 3p": 0.17}}, "structure": {"cell": {"a": 3.387, "c": 6.421}, "sites": [["Sc", "2g", 0, 0, 0.2387], ["Pt", "1c", 0.5, 0.5, 0], ["Al", "1d", 0.5, 0.5, 0.5]], "relaxed_in": "r²SCAN", "starting_structure": "a guess, made by putting other elements into a known structure and scaling its cell"}, "ground_state": {"method": "r²SCAN", "program": "our DFT code", "energy_above_hull_meV_per_atom": 66, "magnetic_order": "none"}, "notes_on_the_results": {"notes": ["Within 1.5 eV of the Fermi level the density of states, per eV and atom and averaged over about 0.1 eV, is highest (1.74) at the upper end of that range. Within 1.5 eV of the Fermi level it is lowest (0.34) at −0.05 eV."]}, "run_times": {"this_property": ["Our DFT code, r²SCAN single point with density of states (4 atoms, 726 k-points, 3,610-point k-mesh for the density of states): 17 s on 4 vCPUs (AMD EPYC)."]}}